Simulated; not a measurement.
{"series": "Thermal ALD from Ni(iPr-dad)2 and AlI3 and then H2", "what_changes": "the film or its face", "about": "These values are gathered from the members' own records, and the series may have further members that aren't given here. A pair of members is compared in the methods that have both. The methods disagree on it if two put it in opposite orders, each by more than any stated margin, and it's otherwise too close to tell if one is within that margin. Signs are counted likewise. A percentage is null where the mean size is within the margin. Agreement between methods doesn't show that they're right.", "quantities": [{"quantity": "the lowest temperature at which one dose of the precursor by itself leaves a C atom a nm² in broken ligands, in K", "methods_and_checks": ["Our own mean-field simulations of thermal ALD on one face of the film, every 25 °C from 50 to 650 °C, with rate constants from plane-wave DFT: rev-vdW-DF2's structures and vibrations, and each functional's single points. Doses are 10 Pa of the precursor for 2 s and 100 Pa of each co-reactant for 10 s. optB88-vdW is close kin to rev-vdW-DF2, and RPBE has no dispersion, which can give a molecule a false barrier to landing. The model has only the film's own surface and buries free carbon only where a quantity says so, so it can miss the decomposition that ends a real window. It assumes that by-products never return, so that an uphill cycle can run, that a dose of Si or B limits itself, and that just one layer of a compound film can react in a cycle, and mixes freely. It also assumes that H and a co-reactant's own species don't crowd the precursor's, though in DFT's layers they do. Many windows rest on that, so a note gives rev-vdW-DF2's value with shared crowding where it differs. Each cycle has its own list of steps, whose choice can change a carbon-bearing precursor's growth hundreds of times, and decide whether there is any. A full layer can jam, since a step's products need their whole size in it, which can give a false lack of growth. Growth can be very sensitive to those sizes: making one residue 7% smaller cut one cycle's a hundredfold, and giving fragments that differ only in H their own sizes, in place of one, moved some onsets by over 200 K, in several functionals alike. Growth counts as the film's where it's near its composition, the precursor doesn't go on depositing with its residues, and no one foreign solid stays favoured, with over one atom a nm² of its foreign elements on the face, through all the doses (in unlimited growth, the precursor's) of the last cycle, or of most of the last ones where they swing. One usually is after some dose, so a real film may be impure. Growth doesn't count as self-limited where a longer dose of the precursor, or of a co-reactant with Al or Zn, was found to raise the deposit steeply, to several layers. All four functionals put every checked deposition from a halide, a carbonyl or RuO4 too far uphill, by about half of its enthalpy's mean size, so a lack of growth, or etching, may be false even where they agree. This model missed our pass mark against published processes (70% of each outcome right, and temperatures within 50 K, better than guessing their median and 75% in order). So did an earlier version, whose cases guided its changes. It ran at its own doses, on flat faces, and is fitted to no case, but wasn't built blind to any. Growth counted, self-limited or not, at any temperature that the paper tried, unless one foreign solid stayed favoured. The figures are rev-vdW-DF2's. Its new cases are too few for a pass. Of 6 processes that grew the metal, it grew it in 3, but all of those are just old cases with one more dose. In 6 that grew an oxide or a nitride, it grew no metal, but nothing else either. For 7 precursors, its temperatures of decomposition were a mean 219 K from the published ones (42% of the absolute temperature; +162 K with its sign), or 120 K (23%; +40 K) if their carbon can become graphite, against 85 K for guessing their median. Many of the published ones are only upper bounds, and one is disputed. On the old cases, which are no test of the changes, it grew the metal in 19 of the 24 that did (RPBE in 4, and rev-vdW-DF2 in 2 if every adsorbate crowds every other), and wrongly in 3 of the 11 that didn't. It was off by 78 K (16%; +58 K) in 18 lowest reported temperatures of growth, against 47 K for guessing, and by 267 K (50%; +255 K) in 8 of decomposition, or 126 K (24%; +37 K) with graphite, against 86 K. Temperatures outside 50 to 650 °C count as those ends, and without graphite 9 of the 15 precursors didn't decompose below 650 °C. Most of the processes that grew the metal burn the ligands of Ru, Rh or Ir, and none confirms the model's growth from a chloride, or of a silicide or an aluminide. The model also missed our pass mark on published processes for Co, Cu, Ni, Pt, W and four nitrides, with no silicide or aluminide among them. They were listed beforehand, but the model was then changed after runs on closely related cycles, and a few weren't calculated. In rev-vdW-DF2 it grew the metal in 13 of 15 that did (7 if every adsorbate crowds every other, and 4 in RPBE), though two of those were only a Cu precursor's own decomposition. The count stayed at 13 until more of nitrogen's steps were added, which made it 14, but that came after these results had been seen, so the gain is no test. It grew the metal in just 2 of 12 more that had been set aside as poorer tests. It grew a conducting nitride in 2 of 10 that did, and only from 450 °C. Of 28 that gave an oxide, another nitride or nothing, it wrongly grew the conductor in 11 (4 with that crowding), and nothing in 14. With O₂ or O₃ as the only co-reactant, all 12 processes of Co, Cu, Ni and W really gave oxides, but it gave the metal in 7. It was off by a mean 122 K (23% of the absolute temperature; +89 K with its sign) in 11 lowest reported temperatures of growth, most of all on the nitrides, against 79 K for guessing their median. In 11 temperatures of decomposition, many only bounds and none on Cu or Ni, it was off by 264 K (51%; +264 K), or 135 K (26%; +84 K) with graphite, against 66 K. Those figures count as 650 °C the 2 that didn't grow below that, and the 7 that didn't decompose (1 with graphite)."], "members": [{"member": "NiAl(100)", "note": "None up to 923 K in RPBE. Perhaps lower in rev-vdW-DF2, r²SCAN+rVV10 and optB88-vdW. The precursor's carbon has no sink in the model's main runs, so any that stays shuts the face, and limits the growth by assumption. A lack of deposition by the precursor alone, or a window's upper end, is therefore no sign that it's stable. In the other limit, if its carbon can also become graphite with no barrier, which may be too easy, the precursor alone still stops up to 650 °C in rev-vdW-DF2. Other residues, or fragments that don't reach bare C, can still shut the face, so that is no sign of stability either.", "rev-vdW-DF2": 323.0, "r²SCAN+rVV10": 323.0, "optB88-vdW": 323.0}, {"member": "NiAl(110)", "note": "None up to 923 K in RPBE. Perhaps lower in rev-vdW-DF2, r²SCAN+rVV10 and optB88-vdW. The precursor's carbon has no sink in the model's main runs, so any that stays shuts the face, and limits the growth by assumption. A lack of deposition by the precursor alone, or a window's upper end, is therefore no sign that it's stable. In the other limit, if its carbon can also become graphite with no barrier, which may be too easy, the precursor alone first goes on depositing at 500 °C in rev-vdW-DF2. Only bare C atoms and chains become graphite, so any other fragments can jam the face, and delay that by over 100 K.", "rev-vdW-DF2": 323.0, "r²SCAN+rVV10": 323.0, "optB88-vdW": 323.0}, {"member": "Ni₂Al₃(10-11)", "note": "None up to 923 K in RPBE. Perhaps lower in optB88-vdW. As the precursor lands, a ligand already lets go of much of its hold on the metal, so its binding includes that, and its first barriers aren't those of the whole molecule. Whether a search finds such a form is partly chance, and can make similar precursors' binding differ by over 2 eV. The precursor's carbon has no sink in the model's main runs, so any that stays shuts the face, and limits the growth by assumption. A lack of deposition by the precursor alone, or a window's upper end, is therefore no sign that it's stable. In the other limit, if its carbon can also become graphite with no barrier, which may be too easy, the precursor alone still stops up to 650 °C in rev-vdW-DF2. Other residues, or fragments that don't reach bare C, can still shut the face, so that is no sign of stability either.", "rev-vdW-DF2": 348.0, "r²SCAN+rVV10": 348.0, "optB88-vdW": 323.0}], "agreement": {"margin": 25.0, "all methods": {"on_each_member's_sign": {"agree": 3, "disagree": 0}, "on_each_pair's_order": {"agree": 0, "disagree": 0, "too_close_to_tell": 3}}, "r²SCAN+rVV10 against rev-vdW-DF2": {"on_each_member's_sign": {"agree": 3, "disagree": 0}, "on_each_pair's_order": {"agree": 0, "disagree": 0, "too_close_to_tell": 3}, "mean_difference": 0.0, "mean_absolute_difference_as_percent_of_the_mean_size": 0.0, "mean_absolute_difference_in_changes_between_members_as_percent_of_their_mean_size": null}, "optB88-vdW against rev-vdW-DF2": {"on_each_member's_sign": {"agree": 3, "disagree": 0}, "on_each_pair's_order": {"agree": 0, "disagree": 0, "too_close_to_tell": 3}, "mean_difference": -8.33, "mean_absolute_difference_as_percent_of_the_mean_size": 2.5, "mean_absolute_difference_in_changes_between_members_as_percent_of_their_mean_size": null}}}, {"quantity": "the width of the film's window of self-limited growth up to 400 °C, in K (25 for each temperature in it)", "methods_and_checks": ["Our own mean-field simulations of thermal ALD on one face of the film, every 25 °C from 50 to 650 °C, with rate constants from plane-wave DFT: rev-vdW-DF2's structures and vibrations, and each functional's single points. Doses are 10 Pa of the precursor for 2 s and 100 Pa of each co-reactant for 10 s. optB88-vdW is close kin to rev-vdW-DF2, and RPBE has no dispersion, which can give a molecule a false barrier to landing. The model has only the film's own surface and buries free carbon only where a quantity says so, so it can miss the decomposition that ends a real window. It assumes that by-products never return, so that an uphill cycle can run, that a dose of Si or B limits itself, and that just one layer of a compound film can react in a cycle, and mixes freely. It also assumes that H and a co-reactant's own species don't crowd the precursor's, though in DFT's layers they do. Many windows rest on that, so a note gives rev-vdW-DF2's value with shared crowding where it differs. Each cycle has its own list of steps, whose choice can change a carbon-bearing precursor's growth hundreds of times, and decide whether there is any. A full layer can jam, since a step's products need their whole size in it, which can give a false lack of growth. Growth can be very sensitive to those sizes: making one residue 7% smaller cut one cycle's a hundredfold, and giving fragments that differ only in H their own sizes, in place of one, moved some onsets by over 200 K, in several functionals alike. Growth counts as the film's where it's near its composition, the precursor doesn't go on depositing with its residues, and no one foreign solid stays favoured, with over one atom a nm² of its foreign elements on the face, through all the doses (in unlimited growth, the precursor's) of the last cycle, or of most of the last ones where they swing. One usually is after some dose, so a real film may be impure. Growth doesn't count as self-limited where a longer dose of the precursor, or of a co-reactant with Al or Zn, was found to raise the deposit steeply, to several layers. All four functionals put every checked deposition from a halide, a carbonyl or RuO4 too far uphill, by about half of its enthalpy's mean size, so a lack of growth, or etching, may be false even where they agree. This model missed our pass mark against published processes (70% of each outcome right, and temperatures within 50 K, better than guessing their median and 75% in order). So did an earlier version, whose cases guided its changes. It ran at its own doses, on flat faces, and is fitted to no case, but wasn't built blind to any. Growth counted, self-limited or not, at any temperature that the paper tried, unless one foreign solid stayed favoured. The figures are rev-vdW-DF2's. Its new cases are too few for a pass. Of 6 processes that grew the metal, it grew it in 3, but all of those are just old cases with one more dose. In 6 that grew an oxide or a nitride, it grew no metal, but nothing else either. For 7 precursors, its temperatures of decomposition were a mean 219 K from the published ones (42% of the absolute temperature; +162 K with its sign), or 120 K (23%; +40 K) if their carbon can become graphite, against 85 K for guessing their median. Many of the published ones are only upper bounds, and one is disputed. On the old cases, which are no test of the changes, it grew the metal in 19 of the 24 that did (RPBE in 4, and rev-vdW-DF2 in 2 if every adsorbate crowds every other), and wrongly in 3 of the 11 that didn't. It was off by 78 K (16%; +58 K) in 18 lowest reported temperatures of growth, against 47 K for guessing, and by 267 K (50%; +255 K) in 8 of decomposition, or 126 K (24%; +37 K) with graphite, against 86 K. Temperatures outside 50 to 650 °C count as those ends, and without graphite 9 of the 15 precursors didn't decompose below 650 °C. Most of the processes that grew the metal burn the ligands of Ru, Rh or Ir, and none confirms the model's growth from a chloride, or of a silicide or an aluminide. The model also missed our pass mark on published processes for Co, Cu, Ni, Pt, W and four nitrides, with no silicide or aluminide among them. They were listed beforehand, but the model was then changed after runs on closely related cycles, and a few weren't calculated. In rev-vdW-DF2 it grew the metal in 13 of 15 that did (7 if every adsorbate crowds every other, and 4 in RPBE), though two of those were only a Cu precursor's own decomposition. The count stayed at 13 until more of nitrogen's steps were added, which made it 14, but that came after these results had been seen, so the gain is no test. It grew the metal in just 2 of 12 more that had been set aside as poorer tests. It grew a conducting nitride in 2 of 10 that did, and only from 450 °C. Of 28 that gave an oxide, another nitride or nothing, it wrongly grew the conductor in 11 (4 with that crowding), and nothing in 14. With O₂ or O₃ as the only co-reactant, all 12 processes of Co, Cu, Ni and W really gave oxides, but it gave the metal in 7. It was off by a mean 122 K (23% of the absolute temperature; +89 K with its sign) in 11 lowest reported temperatures of growth, most of all on the nitrides, against 79 K for guessing their median. In 11 temperatures of decomposition, many only bounds and none on Cu or Ni, it was off by 264 K (51%; +264 K), or 135 K (26%; +84 K) with graphite, against 66 K. Those figures count as 650 °C the 2 that didn't grow below that, and the 7 that didn't decompose (1 with graphite)."], "members": [{"member": "NiAl(100)", "note": "The precursor's carbon has no sink in the model's main runs, so any that stays shuts the face, and limits the growth by assumption. A lack of deposition by the precursor alone, or a window's upper end, is therefore no sign that it's stable. In the other limit, if its carbon can also become graphite with no barrier, which may be too easy, the precursor alone still stops up to 650 °C in rev-vdW-DF2. Other residues, or fragments that don't reach bare C, can still shut the face, so that is no sign of stability either.", "rev-vdW-DF2": 0.0, "r²SCAN+rVV10": 0.0, "optB88-vdW": 0.0, "RPBE": 0.0}, {"member": "NiAl(110)", "note": "With shared crowding, 25 K. At 400 °C rev-vdW-DF2 favours solid AlN after Ni(iPr-dad)2, by 0.88 eV an atom; and AlN after AlI3, by 1.04 eV an atom. The model keeps such atoms on top, for another dose to remove, so a real film may be less pure, or that solid. The precursor's carbon has no sink in the model's main runs, so any that stays shuts the face, and limits the growth by assumption. A lack of deposition by the precursor alone, or a window's upper end, is therefore no sign that it's stable. In the other limit, if its carbon can also become graphite with no barrier, which may be too easy, the precursor alone first goes on depositing at 500 °C in rev-vdW-DF2. Only bare C atoms and chains become graphite, so any other fragments can jam the face, and delay that by over 100 K. ", "rev-vdW-DF2": 50.0, "r²SCAN+rVV10": 25.0, "optB88-vdW": 0.0, "RPBE": 0.0}, {"member": "Ni₂Al₃(10-11)", "note": "As the precursor lands, a ligand already lets go of much of its hold on the metal, so its binding includes that, and its first barriers aren't those of the whole molecule. Whether a search finds such a form is partly chance, and can make similar precursors' binding differ by over 2 eV. The precursor's carbon has no sink in the model's main runs, so any that stays shuts the face, and limits the growth by assumption. A lack of deposition by the precursor alone, or a window's upper end, is therefore no sign that it's stable. In the other limit, if its carbon can also become graphite with no barrier, which may be too easy, the precursor alone still stops up to 650 °C in rev-vdW-DF2. Other residues, or fragments that don't reach bare C, can still shut the face, so that is no sign of stability either.", "rev-vdW-DF2": 0.0, "r²SCAN+rVV10": 0.0, "optB88-vdW": 0.0, "RPBE": 0.0}], "agreement": {"margin": 25.0, "all methods but RPBE": {"on_each_member's_sign": {"agree": 0, "disagree": 0, "too_close_to_tell": 3}, "on_each_pair's_order": {"agree": 0, "disagree": 0, "too_close_to_tell": 3}}, "all methods": {"on_each_member's_sign": {"agree": 0, "disagree": 0, "too_close_to_tell": 3}, "on_each_pair's_order": {"agree": 0, "disagree": 0, "too_close_to_tell": 3}}, "r²SCAN+rVV10 against rev-vdW-DF2": {"on_each_member's_sign": {"agree": 0, "disagree": 0, "too_close_to_tell": 3}, "on_each_pair's_order": {"agree": 0, "disagree": 0, "too_close_to_tell": 3}, "mean_difference": -8.33, "mean_absolute_difference_as_percent_of_the_mean_size": null, "mean_absolute_difference_in_changes_between_members_as_percent_of_their_mean_size": 50.0}, "optB88-vdW against rev-vdW-DF2": {"on_each_member's_sign": {"agree": 0, "disagree": 0, "too_close_to_tell": 3}, "on_each_pair's_order": {"agree": 0, "disagree": 0, "too_close_to_tell": 3}, "mean_difference": -16.7, "mean_absolute_difference_as_percent_of_the_mean_size": null, "mean_absolute_difference_in_changes_between_members_as_percent_of_their_mean_size": 100.0}, "RPBE against rev-vdW-DF2": {"on_each_member's_sign": {"agree": 0, "disagree": 0, "too_close_to_tell": 3}, "on_each_pair's_order": {"agree": 0, "disagree": 0, "too_close_to_tell": 3}, "mean_difference": -16.7, "mean_absolute_difference_as_percent_of_the_mean_size": null, "mean_absolute_difference_in_changes_between_members_as_percent_of_their_mean_size": 100.0}}}]}